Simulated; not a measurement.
{"formula": "La4ZnAl3", "space_group": "P4/mmm", "property": "plasma frequency and Fermi velocity", "method": {"name": "r²SCAN", "program": "The DFT code and BoltzTraP2 26.3.1", "known_error": "In our tests on 28 metals, its plasma frequencies missed the measured ones by 13% in the median and were mostly too high, most of all in the magnets Fe and FeSn, at 1.7 and 2.6 times the measured."}, "notes": ["BoltzTraP2 interpolated the bands from 255 irreducible k-points. The sums over the Fermi surface are at 300 K, without spin–orbit coupling. The plasma frequency is Drude's, unscreened. All electrons are taken to have one mean free path λ, which isn't calculated. Correlations that make electrons heavier are left out."], "structure": {"cell": {"a": 3.754, "c": 15.572}, "sites": [["La", "2g", 0, 0, 0.122], ["La", "2g", 0, 0, 0.3739], ["Zn", "1c", 0.5, 0.5, 0], ["Al", "1d", 0.5, 0.5, 0.5], ["Al", "2h", 0.5, 0.5, 0.2458]], "relaxed_in": "r²SCAN", "starting_structure": "a guess, made by putting other elements into a known structure and scaling its cell"}, "values": {"plasma_frequency_eV": 3.09, "rms_fermi_velocity_1e5_m_per_s": 3.68, "resistivity_times_mean_free_path_1e-16_ohm_m2": 23.0, "lowest_plasma_frequency_eV": 3.03, "highest_plasma_frequency_eV": 3.2, "resistivity_times_mean_free_path_along_best_axis_1e-16_ohm_m2": 22.6, "resistivity_times_mean_free_path_along_worst_axis_1e-16_ohm_m2": 23.2}, "ground_state": {"method": "r²SCAN", "program": "dft", "energy_above_hull_meV_per_atom": 66, "magnetic_order": "none"}, "notes_on_the_results": {"notes": ["The plasma frequency is 3.03 eV in the ab plane and 3.20 along c, with a root mean square of 3.09. On their own k-mesh, these sums have 0.74 states per eV and atom at the Fermi level.", "The resistivity times λ is 23.2 × 10⁻¹⁶ Ω m² in the ab plane and 22.6 along c, with a harmonic mean of 23.0."]}, "run_times": {"this_property": ["r²SCAN single point with band energies (8 atoms, 256 k-points, bands at 45 k-points): 15 s on 4 vCPUs (AMD EPYC).", "r²SCAN single point with band energies, 4 runs (8 atoms, 256 k-points): from 8 s (bands at 110 k-points) to 14 s (bands at 320 k-points) on 16 vCPUs (AMD EPYC), summing to 45 s.", "BoltzTraP2, band interpolation and Boltzmann transport, 3 runs (8 atoms): from 6 s (8 bands, 45 irreducible k-points) to 8 s (10 bands, 255 irreducible k-points) on 4 vCPUs (AMD EPYC), summing to 20 s.", "Together these used 14 vCPU-minutes."]}}